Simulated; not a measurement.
{"formula": "BaNbO2(AsO4)", "space_group": "P2_1/c", "property": "infrared spectrum", "method": {"name": "r²SCAN, from the harmonic vibrations at Γ and the Born charges", "program": "dft", "known_error": "In our tests of r²SCAN on 200 measured infrared and Raman lines of 41 crystals, half of the frequencies were within 1.6% and nine in ten within 7%, soft ones worst, but no intensity was compared with a measurement."}, "notes": ["By symmetry, the optical modes are 27Ag + 27Bg, seen in Raman spectra alone; and 26Au + 25Bu, seen in infrared spectra alone.", "Only a few kinds of bond are examined in naming a mode's motion, so it may also stretch others.", "The lines are at their harmonic, transverse frequencies. Stability away from Γ wasn't calculated. Intensities are areas, averaged over directions and for a mole of the formula as it's written. A relative one has the largest as 100, and is null where symmetry forbids the line. Brackets give the direction of the field that is absorbed. Only the main shares of the kinetic energy are given.", "The remaining notes are on the crystal's structure and ground state.", "In a wide-gap oxide of Ti, V, Nb, Ta, Mo or W, the gap in r²SCAN is typically 0 to 15% below the measured edge of absorption, by our tests."], "structure": {"cell": {"a": 5.97, "b": 10.432, "c": 9.033, "beta": 91.77}, "sites": [["Ba", "4e", 0.1283, 0.1959, 0.4267], ["Nb", "4e", 0.3489, 0.5955, 0.4095], ["As", "4e", 0.3388, 0.6046, 0.7884], ["O", "4e", 0.0851, 0.6491, 0.3356], ["O", "4e", 0.1224, 0.5677, 0.8898], ["O", "4e", 0.2574, 0.6592, 0.6167], ["O", "4e", 0.3299, 0.0749, 0.9665], ["O", "4e", 0.4881, 0.0352, 0.2756], ["O", "4e", 0.4924, 0.2205, 0.6357]], "relaxed_in": "r²SCAN", "starting_structure": "a guess, made by putting other elements into another crystal's structure, and relaxing or resizing it with learned potentials"}, "values": {"infrared_active_lines": 51, "strongest_line_cm-1": 689, "its_intensity_km_per_mol": 932, "total_intensity_km_per_mol": 6894, "highest_polar_longitudinal_frequency_cm-1": 927, "lines": [{"frequency_cm-1": 49, "symmetry": "Ag", "relative_intensity": null, "raman_active": true, "kinetic_energy": "Ba 49%, O 23%, As 19%"}, {"frequency_cm-1": 57, "symmetry": "Bg", "relative_intensity": null, "raman_active": true, "kinetic_energy": "O 56%, As 17%, Nb 15%"}, {"frequency_cm-1": 60, "symmetry": "Au (∥ b)", "relative_intensity": 0, "raman_active": false, "kinetic_energy": "Ba 53%, O 19%, Nb 15%"}, {"frequency_cm-1": 69, "symmetry": "Ag", "relative_intensity": null, "raman_active": true, "kinetic_energy": "Ba 94%"}, {"frequency_cm-1": 72, "symmetry": "Bu (⊥ b)", "relative_intensity": 0, "raman_active": false, "kinetic_energy": "Ba 79%"}, {"frequency_cm-1": 80, "symmetry": "Au (∥ b)", "relative_intensity": 0, "raman_active": false, "kinetic_energy": "Ba 64%, O 19%, Nb 17%"}, {"frequency_cm-1": 86, "symmetry": "Bg", "relative_intensity": null, "raman_active": true, "kinetic_energy": "Ba 82%"}, {"frequency_cm-1": 91, "symmetry": "Ag", "relative_intensity": null, "raman_active": true, "kinetic_energy": "O 36%, Ba 29%, As 27%"}, {"frequency_cm-1": 93, "symmetry": "Bg", "relative_intensity": null, "raman_active": true, "kinetic_energy": "O 47%, Ba 31%, As 19%"}, {"frequency_cm-1": 93, "symmetry": "Bu (⊥ b)", "relative_intensity": 7, "raman_active": false, "kinetic_energy": "Ba 63%, Nb 17%"}, {"frequency_cm-1": 94, "symmetry": "Au (∥ b)", "relative_intensity": 0, "raman_active": false, "kinetic_energy": "O 43%, As 27%, Nb 18%"}, {"frequency_cm-1": 99, "symmetry": "Bg", "relative_intensity": null, "raman_active": true, "kinetic_energy": "Ba 88%"}, {"frequency_cm-1": 103, "symmetry": "Ag", "relative_intensity": null, "raman_active": true, "kinetic_energy": "Ba 49%, O 21%, As 15%"}, {"frequency_cm-1": 111, "symmetry": "Au (∥ b)", "relative_intensity": 4, "raman_active": false, "kinetic_energy": "Ba 46%, O 32%"}, {"frequency_cm-1": 112, "symmetry": "Ag", "relative_intensity": null, "raman_active": true, "kinetic_energy": "Ba 42%, O 28%, Nb 17%"}, {"frequency_cm-1": 116, "symmetry": "Bu (⊥ b)", "relative_intensity": 11, "raman_active": false, "kinetic_energy": "Ba 55%, O 22%"}, {"frequency_cm-1": 117, "symmetry": "Au (∥ b)", "relative_intensity": 8, "raman_active": false, "kinetic_energy": "Ba 57%, Nb 16%, O 16%"}, {"frequency_cm-1": 117, "symmetry": "Bg", "relative_intensity": null, "raman_active": true, "kinetic_energy": "Ba 68%, O 23%"}, {"frequency_cm-1": 124, "symmetry": "Au (∥ b)", "relative_intensity": 2, "raman_active": false, "kinetic_energy": "O 47%, Nb 25%, Ba 16%"}, {"frequency_cm-1": 127, "symmetry": "Ag", "relative_intensity": null, "raman_active": true, "kinetic_energy": "O 69%, Ba 17%"}, {"frequency_cm-1": 128, "symmetry": "Bu (⊥ b)", "relative_intensity": 0, "raman_active": false, "kinetic_energy": "O 87%"}, {"frequency_cm-1": 133, "symmetry": "Ag", "relative_intensity": null, "raman_active": true, "kinetic_energy": "O 57%, Nb 35%"}, {"frequency_cm-1": 142, "symmetry": "Bg", "relative_intensity": null, "raman_active": true, "kinetic_energy": "Nb 50%, O 30%, As 17%"}, {"frequency_cm-1": 148, "symmetry": "Bu (⊥ b)", "relative_intensity": 3, "raman_active": false, "kinetic_energy": "Nb 45%, O 32%, Ba 20%"}, {"frequency_cm-1": 153, "symmetry": "Bg", "relative_intensity": null, "raman_active": true, "kinetic_energy": "O 43%, Nb 35%, As 19%"}, {"frequency_cm-1": 162, "symmetry": "Bu (⊥ b)", "relative_intensity": 0, "raman_active": false, "kinetic_energy": "As 42%, O 42%"}, {"frequency_cm-1": 164, "symmetry": "Au (∥ b)", "relative_intensity": 5, "raman_active": false, "kinetic_energy": "O 71%, As 16%"}, {"frequency_cm-1": 174, "symmetry": "Bg", "relative_intensity": null, "raman_active": true, "kinetic_energy": "O 52%, Nb 27%, As 19%"}, {"frequency_cm-1": 174, "symmetry": "Ag", "relative_intensity": null, "raman_active": true, "kinetic_energy": "O 52%, As 23%, Nb 21%"}, {"frequency_cm-1": 188, "symmetry": "Au (∥ b)", "relative_intensity": 0, "raman_active": false, "kinetic_energy": "O 52%, Nb 23%, As 23%"}, {"frequency_cm-1": 192, "symmetry": "Au (∥ b)", "relative_intensity": 36, "raman_active": false, "kinetic_energy": "O 73%"}, {"frequency_cm-1": 193, "symmetry": "Ag", "relative_intensity": null, "raman_active": true, "kinetic_energy": "O 41%, Nb 29%, As 27%"}, {"frequency_cm-1": 196, "symmetry": "Bu (⊥ b)", "relative_intensity": 10, "raman_active": false, "kinetic_energy": "O 41%, Nb 33%, As 26%"}, {"frequency_cm-1": 202, "symmetry": "Bg", "relative_intensity": null, "raman_active": true, "kinetic_energy": "O 56%, As 31%"}, {"frequency_cm-1": 208, "symmetry": "Bu (⊥ b)", "relative_intensity": 6, "raman_active": false, "kinetic_energy": "O 79%"}, {"frequency_cm-1": 210, "symmetry": "Ag", "relative_intensity": null, "raman_active": true, "kinetic_energy": "O 67%, Nb 16%, As 16%"}, {"frequency_cm-1": 215, "symmetry": "Bg", "relative_intensity": null, "raman_active": true, "kinetic_energy": "O 77%"}, {"frequency_cm-1": 225, "symmetry": "Au (∥ b)", "relative_intensity": 1, "raman_active": false, "kinetic_energy": "O 67%, Nb 18%"}, {"frequency_cm-1": 226, "symmetry": "Bu (⊥ b)", "relative_intensity": 11, "raman_active": false, "kinetic_energy": "O 75%"}, {"frequency_cm-1": 233, "symmetry": "Ag", "relative_intensity": null, "raman_active": true, "kinetic_energy": "O 81%, Nb 15%"}, {"frequency_cm-1": 235, "symmetry": "Bu (⊥ b)", "relative_intensity": 14, "raman_active": false, "kinetic_energy": "O 79%"}, {"frequency_cm-1": 239, "symmetry": "Au (∥ b)", "relative_intensity": 9, "raman_active": false, "kinetic_energy": "O 64%, Nb 19%"}, {"frequency_cm-1": 247, "symmetry": "Bg", "relative_intensity": null, "raman_active": true, "kinetic_energy": "O 68%, Nb 22%"}, {"frequency_cm-1": 249, "symmetry": "Ag", "relative_intensity": null, "raman_active": true, "kinetic_energy": "O 66%, Nb 23%"}, {"frequency_cm-1": 253, "symmetry": "Bg", "relative_intensity": null, "raman_active": true, "kinetic_energy": "O 51%, Nb 30%, As 19%"}, {"frequency_cm-1": 262, "symmetry": "Bu (⊥ b)", "relative_intensity": 7, "raman_active": false, "kinetic_energy": "O 81%"}, {"frequency_cm-1": 266, "symmetry": "Ag", "relative_intensity": null, "raman_active": true, "kinetic_energy": "O 70%, Nb 15%"}, {"frequency_cm-1": 267, "symmetry": "Au (∥ b)", "relative_intensity": 0, "raman_active": false, "kinetic_energy": "O 92%"}, {"frequency_cm-1": 276, "symmetry": "Bg", "relative_intensity": null, "raman_active": true, "kinetic_energy": "O 75%, As 18%"}, {"frequency_cm-1": 279, "symmetry": "Ag", "relative_intensity": null, "raman_active": true, "kinetic_energy": "O 53%, Nb 38%"}, {"frequency_cm-1": 282, "symmetry": "Au (∥ b)", "relative_intensity": 0, "raman_active": false, "kinetic_energy": "O 83%"}, {"frequency_cm-1": 287, "symmetry": "Bu (⊥ b)", "relative_intensity": 4, "raman_active": false, "kinetic_energy": "O 93%"}, {"frequency_cm-1": 292, "symmetry": "Bg", "relative_intensity": null, "raman_active": true, "kinetic_energy": "O 79%"}, {"frequency_cm-1": 307, "symmetry": "Ag", "relative_intensity": null, "raman_active": true, "kinetic_energy": "O 86%"}, {"frequency_cm-1": 309, "symmetry": "Bg", "relative_intensity": null, "raman_active": true, "kinetic_energy": "O 81%"}, {"frequency_cm-1": 325, "symmetry": "Au (∥ b)", "relative_intensity": 13, "raman_active": false, "kinetic_energy": "O 77%, Nb 21%"}, {"frequency_cm-1": 334, "symmetry": "Bu (⊥ b)", "relative_intensity": 46, "raman_active": false, "kinetic_energy": "O 79%, Nb 20%"}, {"frequency_cm-1": 344, "symmetry": "Bu (⊥ b)", "relative_intensity": 8, "raman_active": false, "kinetic_energy": "O 89%"}, {"frequency_cm-1": 353, "symmetry": "Ag", "relative_intensity": null, "raman_active": true, "kinetic_energy": "O 89%"}, {"frequency_cm-1": 359, "symmetry": "Au (∥ b)", "relative_intensity": 6, "raman_active": false, "kinetic_energy": "O 81%"}, {"frequency_cm-1": 368, "symmetry": "Bu (⊥ b)", "relative_intensity": 5, "raman_active": false, "kinetic_energy": "O 65%, As 21%"}, {"frequency_cm-1": 372, "symmetry": "Bg", "relative_intensity": null, "raman_active": true, "kinetic_energy": "O 83%"}, {"frequency_cm-1": 382, "symmetry": "Bg", "relative_intensity": null, "raman_active": true, "kinetic_energy": "O 85%"}, {"frequency_cm-1": 383, "symmetry": "Ag", "relative_intensity": null, "raman_active": true, "kinetic_energy": "O 85%"}, {"frequency_cm-1": 388, "symmetry": "Au (∥ b)", "relative_intensity": 1, "raman_active": false, "kinetic_energy": "O 81%"}, {"frequency_cm-1": 394, "symmetry": "Bu (⊥ b)", "relative_intensity": 0, "raman_active": false, "kinetic_energy": "O 84%"}, {"frequency_cm-1": 404, "symmetry": "Bg", "relative_intensity": null, "raman_active": true, "kinetic_energy": "O 90%"}, {"frequency_cm-1": 423, "symmetry": "Au (∥ b)", "relative_intensity": 5, "raman_active": false, "kinetic_energy": "O 83%"}, {"frequency_cm-1": 425, "symmetry": "Ag", "relative_intensity": null, "raman_active": true, "kinetic_energy": "O 96%"}, {"frequency_cm-1": 426, "symmetry": "Au (∥ b)", "relative_intensity": 3, "raman_active": false, "kinetic_energy": "O 84%"}, {"frequency_cm-1": 434, "symmetry": "Ag", "relative_intensity": null, "raman_active": true, "kinetic_energy": "O 86%"}, {"frequency_cm-1": 454, "symmetry": "Bg", "relative_intensity": null, "raman_active": true, "kinetic_energy": "O 97%"}, {"frequency_cm-1": 470, "symmetry": "Bu (⊥ b)", "relative_intensity": 22, "raman_active": false, "kinetic_energy": "O 90%"}, {"frequency_cm-1": 475, "symmetry": "Ag", "relative_intensity": null, "raman_active": true, "kinetic_energy": "O 95%"}, {"frequency_cm-1": 475, "symmetry": "Bu (⊥ b)", "relative_intensity": 33, "raman_active": false, "kinetic_energy": "O 90%"}, {"frequency_cm-1": 484, "symmetry": "Au (∥ b)", "relative_intensity": 0, "raman_active": false, "kinetic_energy": "O 92%"}, {"frequency_cm-1": 492, "symmetry": "Bg", "relative_intensity": null, "raman_active": true, "kinetic_energy": "O 92%"}, {"frequency_cm-1": 502, "symmetry": "Au (∥ b)", "relative_intensity": 42, "raman_active": false, "kinetic_energy": "O 78%, As 16%"}, {"frequency_cm-1": 502, "symmetry": "Bu (⊥ b)", "relative_intensity": 7, "raman_active": false, "kinetic_energy": "O 81%"}, {"frequency_cm-1": 516, "symmetry": "Ag", "relative_intensity": null, "raman_active": true, "kinetic_energy": "O 76%, As 16%"}, {"frequency_cm-1": 532, "symmetry": "Bg", "relative_intensity": null, "raman_active": true, "kinetic_energy": "O 78%"}, {"frequency_cm-1": 689, "symmetry": "Au (∥ b)", "relative_intensity": 100, "raman_active": false, "kinetic_energy": "O 86%"}, {"frequency_cm-1": 701, "symmetry": "Bu (⊥ b)", "relative_intensity": 27, "raman_active": false, "kinetic_energy": "O 87%"}, {"frequency_cm-1": 714, "symmetry": "Ag", "relative_intensity": null, "raman_active": true, "kinetic_energy": "O 87%"}, {"frequency_cm-1": 716, "symmetry": "Bg", "relative_intensity": null, "raman_active": true, "kinetic_energy": "O 90%"}, {"frequency_cm-1": 741, "symmetry": "Ag", "relative_intensity": null, "raman_active": true, "kinetic_energy": "O 85%, As 15%", "motion": "stretches As–O"}, {"frequency_cm-1": 743, "symmetry": "Bg", "relative_intensity": null, "raman_active": true, "kinetic_energy": "O 84%, As 16%", "motion": "stretches As–O"}, {"frequency_cm-1": 752, "symmetry": "Au (∥ b)", "relative_intensity": 33, "raman_active": false, "kinetic_energy": "O 83%, As 16%", "motion": "stretches As–O"}, {"frequency_cm-1": 753, "symmetry": "Ag", "relative_intensity": null, "raman_active": true, "kinetic_energy": "O 83%, As 16%", "motion": "stretches As–O"}, {"frequency_cm-1": 758, "symmetry": "Bu (⊥ b)", "relative_intensity": 70, "raman_active": false, "kinetic_energy": "O 84%", "motion": "stretches As–O"}, {"frequency_cm-1": 790, "symmetry": "Au (∥ b)", "relative_intensity": 4, "raman_active": false, "kinetic_energy": "O 87%", "motion": "stretches As–O"}, {"frequency_cm-1": 791, "symmetry": "Bg", "relative_intensity": null, "raman_active": true, "kinetic_energy": "O 84%", "motion": "stretches As–O"}, {"frequency_cm-1": 794, "symmetry": "Bu (⊥ b)", "relative_intensity": 54, "raman_active": false, "kinetic_energy": "O 91%", "motion": "stretches As–O"}, {"frequency_cm-1": 807, "symmetry": "Ag", "relative_intensity": null, "raman_active": true, "kinetic_energy": "O 90%", "motion": "stretches As–O"}, {"frequency_cm-1": 809, "symmetry": "Au (∥ b)", "relative_intensity": 14, "raman_active": false, "kinetic_energy": "O 88%", "motion": "stretches As–O"}, {"frequency_cm-1": 821, "symmetry": "Bg", "relative_intensity": null, "raman_active": true, "kinetic_energy": "O 89%", "motion": "stretches As–O"}, {"frequency_cm-1": 829, "symmetry": "Bu (⊥ b)", "relative_intensity": 75, "raman_active": false, "kinetic_energy": "O 83%"}, {"frequency_cm-1": 870, "symmetry": "Ag", "relative_intensity": null, "raman_active": true, "kinetic_energy": "O 93%"}, {"frequency_cm-1": 871, "symmetry": "Bu (⊥ b)", "relative_intensity": 4, "raman_active": false, "kinetic_energy": "O 91%", "motion": "stretches As–O"}, {"frequency_cm-1": 873, "symmetry": "Au (∥ b)", "relative_intensity": 2, "raman_active": false, "kinetic_energy": "O 91%"}, {"frequency_cm-1": 886, "symmetry": "Bg", "relative_intensity": null, "raman_active": true, "kinetic_energy": "O 90%"}, {"frequency_cm-1": 891, "symmetry": "Au (∥ b)", "relative_intensity": 2, "raman_active": false, "kinetic_energy": "O 86%", "motion": "stretches As–O"}, {"frequency_cm-1": 895, "symmetry": "Bu (⊥ b)", "relative_intensity": 21, "raman_active": false, "kinetic_energy": "O 84%", "motion": "stretches As–O"}, {"frequency_cm-1": 908, "symmetry": "Ag", "relative_intensity": null, "raman_active": true, "kinetic_energy": "O 83%, As 16%", "motion": "stretches As–O"}, {"frequency_cm-1": 909, "symmetry": "Bg", "relative_intensity": null, "raman_active": true, "kinetic_energy": "O 83%, As 16%", "motion": "stretches As–O"}]}, "ground_state": {"method": "r²SCAN", "program": "dft", "energy_above_hull_meV_per_atom": 0, "magnetic_order": "none"}, "notes_on_the_results": {"notes": ["The Born charges, as means over directions and each element's atoms, are 2.91 for Ba, 5.10 for Nb, 3.70 for As and −1.95 for O. A line's dipole needn't follow from the mean Born charges, since their principal values run from 3.43 to 6.62 for Nb, from 2.79 to 4.82 for As and from −3.57 to −0.92 for O."]}, "run_times": {"this_property": ["r²SCAN DFPT Γ-point phonons, permittivity and Born charges with their ground state (36 atoms, 24 k-points, further k-points of its own for the field's response): 3.1 min on 16 vCPUs (Intel Xeon)."]}}